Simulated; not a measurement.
{"property": "segregation of a dopant, solute or vacancy to a planar fault", "host": "Ru", "host_structure": "hcp", "fault": "coherent twin boundary on (1 0 -1 2)", "guest": "Ag on a site of Ru", "series": ["Guests on sites of Ru at the coherent twin boundary on (1 0 -1 2) in hcp Ru"], "definition": "A segregation energy is that of the cell with the guest at a site, less that with it at the reference, 8.2 Å from the fault's middle. A negative one means that the fault binds the guest. The crystal is mirrored across the boundary.", "method": "r²SCAN, with plane waves and PAW, in a fixed periodic cell of 264 sites, in which the faults lie 17 Å apart and the guest 10.3 Å from its images. The learned potential PET-MAD, which knows no charge, relaxed 15 starts, with the guest or its neighbours pushed off each site. r²SCAN relaxed every atom, from each ideal site, keeping each start's symmetry. The plane waves faded out smoothly about a cutoff of 450 eV, with Gaussian smearing of 0.2 eV, and energies are taken to zero width. It was relaxed on 3×3×1 k-points, and its energy is on 6×6×2. The DFT code's search for lower electronic states ran on each final structure, on the coarser mesh, and included magnetic ones. PBEsol and RPBE repeated the main sites as single points on r²SCAN's structures, at 360 and 360 eV. The structures were scaled by 0.996 for PBEsol and 1.011 for RPBE, which brings the pure host to that functional's own volume. There is no spin–orbit coupling, and no vibration or temperature. Neighbours are listed out to 3.22 Å, or to 1.22 times the nearest one's distance if that is more.", "known_errors": "These segregation energies haven't been checked against measurements. Wider or longer cells, or denser k-meshes, moved the energies of ten substitutional solutes in nonmagnetic elemental metals by 0.005 eV (5%) on average, and at most by 0.02. Larger cells weren't tried in compounds. A search with three times the starts and no symmetry changed one of 13 cases drawn at random, none of them an interstitial, by over 0.01 eV. That was Ni in TiN, by 0.06, which can leave its site in several directions. A metal's expansion is an estimate, corrected by the finer mesh's stress and a guessed stiffness, and can differ by 0.05 Å from its relaxed structure's.", "doubts": ["Some of these results are doubtful; see the notes after them."], "segregation_energy_on_the_tighter_site_in_the_fault's_middle_plane_eV": {"r2SCAN": 0.119, "PBEsol": 0.096, "RPBE": 0.123}, "agreement": "The methods agree on the sign. They span 0.027, or 24% of their mean size.", "lowest_site_near_the_fault": {"height_ang": 0.0, "segregation_energy_eV": {"r2SCAN": -0.525, "PBEsol": -0.493, "RPBE": -0.516}}, "sites": [{"height_ang": 0.0, "segregation_energy_eV": {"r2SCAN": 0.119, "PBEsol": 0.096, "RPBE": 0.123}, "r2SCAN": {"without_the_guest": {"neighbours_ang": "4 Ru at 2.530, 1 Ru at 2.589, 4 Ru at 2.641, 2 Ru at 2.704", "bader_charge_e": -0.01}, "neighbours_ang": "4 Ru at 2.588, 4 Ru at 2.668, 1 Ru at 2.701, 2 Ru at 2.760", "move_off_the_site_ang": 0.03, "bader_charge_e": -0.16, "segregation_on_the_coarser_mesh_eV": 0.103}}, {"height_ang": 0.0, "segregation_energy_eV": {"r2SCAN": -0.525, "PBEsol": -0.493, "RPBE": -0.516}, "r2SCAN": {"without_the_guest": {"neighbours_ang": "1 Ru at 2.589, 4 Ru at 2.669, 2 Ru at 2.704, 4 Ru at 2.928, 2 Ru at 2.934", "bader_charge_e": 0.01}, "neighbours_ang": "1 Ru at 2.614, 2 Ru at 2.746, 4 Ru at 2.776, 4 Ru at 2.944, 2 Ru at 2.981", "move_off_the_site_ang": 0.02, "bader_charge_e": -0.07, "segregation_on_the_coarser_mesh_eV": -0.528}}, {"height_ang": -1.31, "segregation_energy_eV": {"r2SCAN": -0.248}, "r2SCAN": {"without_the_guest": {"neighbours_ang": "1 Ru at 2.619, 2 Ru at 2.641, 2 Ru at 2.647, 2 Ru at 2.669, 2 Ru at 2.704, 2 Ru at 2.715, 1 Ru at 2.802", "bader_charge_e": -0.01}, "neighbours_ang": "2 Ru at 2.668, 2 Ru at 2.696, 1 Ru at 2.721, 2 Ru at 2.756, 4 Ru at 2.770, 1 Ru at 2.897", "move_off_the_site_ang": 0.06, "bader_charge_e": -0.12, "segregation_on_the_coarser_mesh_eV": -0.253}}, {"height_ang": -7.66, "segregation_energy_eV": {"r2SCAN": 0.034}, "r2SCAN": {"without_the_guest": {"neighbours_ang": "3 Ru at 2.635, 2 Ru at 2.644, 1 Ru at 2.652, 4 Ru at 2.704, 2 Ru at 2.709", "bader_charge_e": 0.0}, "neighbours_ang": "3 Ru at 2.694, 2 Ru at 2.702, 1 Ru at 2.712, 6 Ru at 2.746", "move_off_the_site_ang": 0.0, "bader_charge_e": -0.12, "segregation_on_the_coarser_mesh_eV": 0.026}}, {"height_ang": -8.18, "role": "the reference", "stands_at_eV": 0.0, "r2SCAN": {"without_the_guest": {"neighbours_ang": "4 Ru at 2.637, 2 Ru at 2.654, 2 Ru at 2.697, 2 Ru at 2.704, 2 Ru at 2.709", "bader_charge_e": 0.0}, "neighbours_ang": "2 Ru at 2.697, 4 Ru at 2.704, 2 Ru at 2.739, 4 Ru at 2.748", "move_off_the_site_ang": 0.0, "bader_charge_e": -0.12}}], "relaxation_volume_at_the_reference_from_the_cell's_pressure_r2SCAN_ang3": 3.0, "clean_fault_r2SCAN": {"energy_mJ_per_m2": 981, "expansion_along_the_normal_ang": 0.09, "volume_for_each_site_ang3": 13.57}, "perfect_crystal_r2SCAN": {"space_group": "P6_3/mmc (194)", "unstrained_cell_to_which_the_indices_refer": {"a_ang": 2.704, "b_ang": 2.704, "c_ang": 4.263, "alpha": 90.0, "beta": 90.0, "gamma": 120.0}, "bulk_modulus_at_fixed_shape_and_sites_GPa": 338}, "structures_r2SCAN": {"about": "The atoms are those nearest the guest, in Å from it, with z along the fault's normal.", "cell_ang": [[8.113, -6.333, 0.0], [8.113, 6.333, 0.0], [0.0, 0.0, 34.85]], "at_a_height_of_0.0_ang": ["Ag 0.000 0.000 0.000", "Ru -1.379 -0.926 -1.984", "Ru -1.379 -0.926 1.984", "Ru 1.379 -0.926 -1.984", "Ru 1.379 -0.926 1.984", "Ru -1.382 1.851 -1.333", "Ru -1.382 1.851 1.333", "Ru 1.382 1.851 -1.333", "Ru 1.382 1.851 1.333", "Ru 0.000 -2.701 0.000", "Ru 2.759 -0.030 0.000", "Ru -2.759 -0.030 0.000", "Ru 0.000 0.836 -3.431", "Ru 0.000 0.836 3.431", "Ru 0.000 3.720 0.000", "Ru 2.679 -2.615 0.000", "Ru -2.679 -2.615 0.000", "Ru 0.000 -2.900 -2.902", "Ru 0.000 -2.900 2.902", "Ru -2.702 0.846 -3.455", "Ru -2.702 0.846 3.455", "Ru 2.702 0.846 -3.455", "Ru 2.702 0.846 3.455", "Ru 0.000 3.424 -2.924", "Ru 0.000 3.424 2.924", "Ru 4.064 -0.914 -1.965", "Ru -2.715 3.719 0.000", "Ru 4.064 -0.914 1.965", "Ru 2.715 3.719 0.000", "Ru -4.064 -0.914 -1.965"], "at_the_reference": ["Ag 0.000 0.000 0.000", "Ru 0.000 -0.301 -2.680", "Ru 0.000 2.642 0.548", "Ru -1.369 0.889 2.155", "Ru 1.369 0.889 2.155", "Ru 1.369 -2.058 -1.100", "Ru -1.369 -2.058 -1.100", "Ru 1.374 -1.763 1.584", "Ru -1.374 -1.763 1.584", "Ru 2.746 0.001 0.005", "Ru -2.746 0.001 0.005", "Ru -1.368 1.758 -1.610", "Ru 1.368 1.758 -1.610", "Ru 0.000 -0.865 3.649", "Ru -2.696 2.583 0.522", "Ru 2.696 2.583 0.522", "Ru 2.700 -0.278 -2.620", "Ru -2.700 -0.278 -2.620", "Ru 0.000 -3.742 0.519", "Ru 0.000 2.876 3.159", "Ru 0.000 -2.872 -3.166", "Ru 2.706 -0.864 3.661", "Ru -2.706 -0.864 3.661", "Ru 2.707 -3.750 0.520", "Ru -2.707 -3.750 0.520", "Ru -1.353 4.325 -1.063", "Ru 1.353 4.325 -1.063", "Ru -4.062 0.862 2.111", "Ru 4.062 0.862 2.111", "Ru 4.059 -2.021 -1.069"]}, "notes_on_the_results": {"doubts": ["The two farthest sites differ by 0.034 eV, or 6% of the largest energy near the fault, so the reference is that uncertain."]}, "run_times": ["r²SCAN relaxation of the perfect crystal, in the DFT code (2 atoms): 19 s on 8 vCPUs (AMD EPYC).", "a search of a boundary's structures on the learned potential PET-MAD (44 atoms): 78 s on 16 vCPUs (AMD EPYC).", "r²SCAN relaxation of a fault, with single points of it and of the perfect crystal, in the DFT code (44 atoms): 1,285 s on 16 vCPUs (AMD EPYC).", "a search of a guest's sites and forms on the learned potential PET-MAD (264 atoms): 134 s on 16 vCPUs (AMD EPYC).", "r²SCAN runs of the wide cell without a guest, in the DFT code, 2 runs (264 atoms): 591 to 813 s each on 16 vCPUs (AMD EPYC).", "r²SCAN relaxation and single point of a guest at one site, in the DFT code, 5 runs (264 atoms): 166 to 210 s each on one H200.", "PBEsol search for the perfect crystal's volume, in the DFT code (2 atoms): 7 s on 8 vCPUs (AMD EPYC).", "PBEsol single points on r²SCAN's structures, in the DFT code, 3 runs (264 atoms): 2,338 to 2,837 s each on 32 vCPUs (AMD EPYC, Intel Xeon).", "RPBE search for the perfect crystal's volume, in the DFT code (2 atoms): 9 s on 8 vCPUs (AMD EPYC).", "RPBE single points on r²SCAN's structures, in the DFT code, 3 runs (264 atoms): 1,519 to 2,594 s each on 32 vCPUs (AMD EPYC, Intel Xeon)."]}